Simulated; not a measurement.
{"series": "Pairs of Mg on a site of Hf with a defect on a site of O in monoclinic HfO2, at the charge +1", "what_changes": "the partner", "about": "These values are gathered from the members' own records, and the series may have further members that aren't given here. A pair of members is compared in the methods that have both. The methods disagree on it if two put it in opposite orders, each by more than any stated margin, and it's otherwise too close to tell if one is within that margin. Signs are counted likewise. A percentage is null where the mean size is within the margin. Agreement between methods doesn't show that they're right.", "quantities": [{"quantity": "the relaxation volume with the Fermi level tied to the conduction band's edge, in Å³", "methods_and_checks": ["Plane-wave PAW DFT, from supercells' stresses, with each method on its own lattice. Against measurements, and as a share of their mean size, HSE06 missed the volumes of 12 dopants in Si, Ge, GaAs and diamond by 20% on average, the pressure shifts of 16 levels in Si, Ge, GaAs and InP by 19%, and the traceless dipoles of 6 defects in Si and diamond by 26%, with every clear sign right. Most of those levels' shifts are largely the band's own. No other host was checked, and so no oxide or nitride."], "members": [{"member": "C on a site of O", "HSE06": -1.0, "DD-r²SCAN": 0.2, "r²SCAN": 0.0}, {"member": "N on a site of O", "HSE06": 2.9, "DD-r²SCAN": 3.9, "r²SCAN": 3.8}], "agreement": {"margin": 0.7, "all methods": {"on_each_member's_sign": {"agree": 1, "disagree": 0, "too_close_to_tell": 1}, "on_each_pair's_order": {"agree": 1, "disagree": 0}}, "DD-r²SCAN against HSE06": {"on_each_member's_sign": {"agree": 1, "disagree": 0, "too_close_to_tell": 1}, "on_each_pair's_order": {"agree": 1, "disagree": 0}, "mean_difference": 1.1, "mean_absolute_difference_as_percent_of_the_mean_size": 56.4, "mean_absolute_difference_in_changes_between_members_as_percent_of_their_mean_size": 5.1}, "r²SCAN against HSE06": {"on_each_member's_sign": {"agree": 1, "disagree": 0, "too_close_to_tell": 1}, "on_each_pair's_order": {"agree": 1, "disagree": 0}, "mean_difference": 0.95, "mean_absolute_difference_as_percent_of_the_mean_size": 48.7, "mean_absolute_difference_in_changes_between_members_as_percent_of_their_mean_size": 2.6}}}]}